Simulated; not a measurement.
{"material": "amorphous Sr₄₉Si₄₁Y₁₀ oxide", "family": "silicate, aluminate and oxynitride glasses", "design": {"Al": 0, "Mg": 0, "Sr": 49, "La": 0, "Y": 10, "Sc": 0, "Ta": 0, "Ti": 0, "nitrogen": 0}, "nominal_atomic_percent": {"Sr": 19.92, "Si": 16.67, "Y": 4.07, "O": 59.35}, "method": "One small cell of this glass, which a learned potential quenched from the melt. r²SCAN in the DFT code relaxed the atoms without spin, in a cell whose volume the potential had set, and HSE06 was run on the result. A gap lies between a cell's highest filled and lowest empty levels at Γ, so tail and defect states count. The formation energy is from the elements' crystals and O₂ and N₂ molecules, with no correction. The quench is many orders of magnitude faster than any real melt's, and the glass has no hydrogen or pores, so a deposited film may be denser or lighter. This composition may crystallise or unmix when it is really melted.", "check_against_measurements": "None of these values has been checked against measurements.", "atoms_in_the_cell": {"O": 48, "Si": 13, "Sr": 16, "Y": 4}, "shows_crystalline_order": false, "formation_energy_ev_per_atom": -3.246, "r2scan_gap_ev": 4.335, "hse06_gap_ev": 5.367, "relaxation": {"converged": true, "steps": 6, "energy_change_ev": -0.104, "largest_force_left_ev_per_angstrom": 0.054}, "structure_from_the_learned_potential": {"cubic_cell_side_angstrom": 10.747, "positions_angstrom": {"O": [[9.626, 2.282, 7.106], [3.523, 4.408, 7.087], [2.41, 1.601, 10.746], [1.389, 6.122, 7.293], [6.273, 8.872, 1.546], [6.397, 5.457, 5.798], [9.69, 10.094, 7.867], [4.564, 3.099, 0.217], [9.845, 7.704, 2.455], [0.234, 3.448, 5.114], [0.985, 3.633, 7.811], [3.513, 1.97, 2.497], [3.948, 7.575, 4.837], [1.577, 6.567, 4.032], [0.337, 8.714, 6.022], [1.515, 1.611, 6.274], [10.293, 8.435, 10.562], [3.869, 6.015, 2.629], [2.608, 8.136, 9.749], [10.54, 0.096, 2.243], [8.533, 6.629, 0.448], [6.552, 2.299, 5.563], [2.815, 8.36, 2.492], [7.102, 7.093, 3.8], [8.156, 1.32, 2.012], [2.503, 5.002, 9.454], [10.384, 2.669, 2.088], [8.872, 3.942, 10.667], [5.708, 0.616, 0.762], [4.775, 7.57, 8.166], [8.717, 4.942, 4.627], [6.475, 0.271, 7.37], [8.592, 8.19, 6.45], [2.237, 3.97, 1.313], [6.438, 4.656, 3.231], [7.735, 5.684, 8.864], [5.998, 10.488, 4.76], [4.656, 6.872, 10.716], [6.826, 2.465, 9.204], [7.477, 9.98, 10.055], [2.755, 10.483, 7.655], [4.899, 9.468, 10.057], [9.837, 1.182, 10.569], [6.567, 4.98, 0.395], [4.258, 1.322, 6.204], [9.343, 10.462, 5.085], [2.586, 10.56, 4.817], [0.354, 6.075, 0.786]], "Si": [[4.218, 8.034, 9.624], [6.189, 9.9, 0.279], [3.203, 2.653, 1.021], [9.66, 9.463, 6.342], [5.896, 0.848, 5.962], [9.718, 1.284, 1.468], [10.019, 7.3, 0.902], [3.059, 7.117, 3.558], [8.009, 5.257, 10.415], [2.768, 0.542, 6.259], [2.161, 4.84, 7.856], [7.218, 5.542, 4.372], [0.356, 2.741, 6.576]], "Sr": [[0.485, 3.386, 10.38], [7.703, 3.891, 7.206], [4.624, 3.937, 4.908], [10.369, 6.405, 5.818], [0.775, 9.088, 3.633], [10.714, 4.952, 2.94], [1.054, 10.172, 9.853], [4.358, 10.377, 2.914], [6.094, 8.04, 5.992], [2.594, 8.111, 6.871], [4.514, 1.096, 9.147], [8.132, 9.444, 3.132], [8.674, 2.161, 4.365], [5.055, 5.001, 9.062], [1.386, 1.747, 3.545], [8.512, 8.095, 8.964]], "Y": [[6.734, 2.664, 0.644], [2.548, 6.159, 0.605], [8.312, 0.871, 8.733], [5.919, 6.521, 1.884]]}}, "structure_relaxed_by_dft": {"cubic_cell_side_angstrom": 10.747, "positions_angstrom": {"O": [[9.625, 2.289, 7.083], [3.564, 4.309, 7.151], [2.42, 1.629, 0.074], [1.449, 6.059, 7.244], [6.246, 8.889, 1.533], [6.366, 5.414, 5.733], [9.682, 10.085, 7.855], [4.562, 3.166, 0.251], [9.824, 7.707, 2.488], [0.242, 3.464, 5.124], [1.005, 3.588, 7.832], [3.547, 2.025, 2.548], [3.928, 7.672, 4.805], [1.59, 6.545, 4.004], [0.333, 8.682, 6.017], [1.515, 1.606, 6.233], [10.29, 8.49, 10.622], [3.899, 6.003, 2.663], [2.592, 8.153, 9.713], [10.553, 0.092, 2.245], [8.519, 6.669, 0.449], [6.571, 2.285, 5.534], [2.784, 8.308, 2.43], [7.081, 7.064, 3.768], [8.164, 1.298, 2.001], [2.506, 5.001, 9.466], [10.391, 2.645, 2.101], [8.872, 3.971, 0.064], [5.679, 0.647, 0.76], [4.761, 7.565, 8.172], [8.709, 4.941, 4.615], [6.453, 0.322, 7.368], [8.572, 8.172, 6.455], [2.215, 3.99, 1.364], [6.466, 4.621, 3.164], [7.859, 5.648, 8.86], [6.007, 10.457, 4.773], [4.612, 6.897, 10.728], [6.85, 2.502, 9.234], [7.453, 10.007, 10.058], [2.782, 10.514, 7.636], [4.878, 9.483, 10.048], [9.842, 1.193, 10.57], [6.564, 5.014, 0.336], [4.254, 1.335, 6.126], [9.333, 10.43, 5.088], [2.574, 10.54, 4.801], [0.345, 6.108, 0.811]], "Si": [[4.2, 8.049, 9.616], [6.157, 9.931, 0.276], [3.219, 2.693, 1.067], [9.655, 9.426, 6.338], [5.894, 0.848, 5.939], [9.725, 1.269, 1.472], [10.005, 7.327, 0.931], [3.065, 7.122, 3.552], [8.039, 5.27, 10.432], [2.776, 0.542, 6.226], [2.197, 4.792, 7.871], [7.21, 5.51, 4.323], [0.367, 2.737, 6.575]], "Sr": [[0.483, 3.408, 10.402], [7.699, 3.9, 7.167], [4.591, 3.885, 4.836], [10.424, 6.365, 5.781], [0.763, 9.082, 3.618], [10.703, 4.911, 2.904], [1.058, 10.211, 9.897], [4.344, 10.337, 2.932], [6.067, 8.006, 5.99], [2.577, 8.116, 6.892], [4.514, 1.156, 9.133], [8.097, 9.412, 3.144], [8.707, 2.107, 4.376], [5.037, 4.999, 9.108], [1.392, 1.741, 3.548], [8.516, 8.106, 8.984]], "Y": [[6.741, 2.705, 0.685], [2.534, 6.196, 0.635], [8.304, 0.863, 8.73], [5.92, 6.517, 1.855]]}}, "run_times": ["a learned potential's quench at 7 K/ps in LAMMPS, 4 melts to a run, 4 runs (401 atoms): 2,297 to 4,951 s each on 4 vCPUs (AMD EPYC, Intel Xeon).", "a learned potential's quench of 6 small cells in LAMMPS (81 atoms): 337 s on 4 vCPUs (AMD EPYC).", "r²SCAN relaxation, 6 runs (79 to 81 atoms): 30 to 69 s each on 16 vCPUs (AMD EPYC, Intel Xeon).", "r²SCAN single point, 6 runs (79 to 81 atoms): 7 to 24 s each on 16 vCPUs (AMD EPYC, Intel Xeon).", "HSE06 single point, 6 runs (79 to 81 atoms): 25 to 35 s each on 16 vCPUs (Intel Xeon)."]}